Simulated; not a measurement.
{"series": "Rh in place of Al at the dislocations of Al", "what_changes": "the dislocation", "about": "These values are gathered from the members' own records, and the series may have further members that aren't given here. A pair of members is compared in the methods that have both. The methods disagree on it if two put it in opposite orders, each by more than any stated margin, and it's otherwise too close to tell if one is within that margin. Signs are counted likewise. A percentage is null where the mean size is within the margin. Agreement between methods doesn't show that they're right.", "quantities": [{"quantity": "the binding energy at the best place found, in eV (positive for attraction)", "methods_and_checks": ["Plane-wave PAW DFT, on periodic arrays of dislocations 1 to 4 nm apart. PBEsol relaxed the structures, or RPBE those of Fe, Co and Ni, and the other methods are single points. This kind of calculation narrowly missed its check against measurements. r²SCAN gave 9 of 13 bindings within a factor of 1.5 (median error 18%), while H in Al, N in Fe, O in Ta and Ag in Al were 36 to 70% too weak. Differences between like cases had 13 of 16 signs right, but a median error of 53%, where 50% was allowed. That covers only the hosts Al, Fe, Ni, Cu, Ag, Ta and W."], "members": [{"member": "1/2⟨110⟩ 60° dislocation", "PBEsol": 0.27, "r²SCAN": 0.24, "RPBE": 0.25}, {"member": "1/2⟨110⟩ edge dislocation", "PBEsol": 0.25, "r²SCAN": 0.24, "RPBE": 0.23}], "agreement": {"margin": 0.03, "all methods": {"on_each_member's_sign": {"agree": 2, "disagree": 0}, "on_each_pair's_order": {"agree": 0, "disagree": 0, "too_close_to_tell": 1}}, "r²SCAN against PBEsol": {"on_each_member's_sign": {"agree": 2, "disagree": 0}, "on_each_pair's_order": {"agree": 0, "disagree": 0, "too_close_to_tell": 1}, "mean_difference": -0.02, "mean_absolute_difference_as_percent_of_the_mean_size": 7.7, "mean_absolute_difference_in_changes_between_members_as_percent_of_their_mean_size": null}, "RPBE against PBEsol": {"on_each_member's_sign": {"agree": 2, "disagree": 0}, "on_each_pair's_order": {"agree": 0, "disagree": 0, "too_close_to_tell": 1}, "mean_difference": -0.02, "mean_absolute_difference_as_percent_of_the_mean_size": 7.7, "mean_absolute_difference_in_changes_between_members_as_percent_of_their_mean_size": null}}}]}